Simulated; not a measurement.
{"property": "nucleation of a metal on a surface: a small cluster, flat against heaped", "metal": "Mo", "atoms": 5, "substrate": "bare monoclinic ZrO₂(-111)", "series": ["Mo clusters on bare monoclinic ZrO₂(-111), by the number of atoms", "Clusters of 5 atoms on bare monoclinic ZrO₂(-111), by the metal", "Clusters of 5 Mo atoms, by the substrate"], "slab": "The slab was cut from the bulk crystal, with 3 trilayers, of which the lowest is held. Its back is bare and relaxed. Its cell has 108 atoms.", "method": "Plane-wave PAW DFT, with a dipole correction, a 2×2 k-mesh and 0.03 eV of Gaussian smearing, from which the energies are extrapolated to none. r²SCAN+rVV10 (cutoff 570 eV) chose the structures. PBEsol (510 eV) and rev-vdW-DF2 (510 eV) relaxed those again wherever they give a value, with no wider search. All are on r²SCAN+rVV10's lattice. In the DFT code each final energy had a search for lower electronic states with collinear spins, which doesn't try every magnetic order. There is no spin–orbit, zero-point or thermal term, and no vibrations were calculated. The free atom is in each method's lowest state, which needn't be the real atom's.", "search": "The learned potentials PET-MAD-S v1.6.0 and PET-OMat-S v1.0.0 (with D3) and a third one relaxed 530 random, grown and altered starts, and any that split or came within 4.3 Å of its periodic image was dropped. r²SCAN+rVV10 at 450 eV on a 1×1 k-mesh shifted off Γ began to relax 25 of their low structures, and went on with 7, of which 3 had the full settings. A potential also chose some of the relaxations' steps, but every structure here ends on DFT's own forces (at most 0.06 eV/Å, or 0.08 in the other relaxed methods). The lone adatom was relaxed from a structure that another search had found.", "definitions": "A cluster is heaped if an atom sits on top of others, or stands over 1.2 Å above one and clearly further from the slab, so an upright one counts. Any other is called flat, and can be tilted, puckered or even three-dimensional. Either may be a saddle. One under which a bond of the slab has parted counts apart, as reacted. Reactions, alloying and defects weren't searched for. But for their difference, the energies are of the lower of flat and heaped, and a positive binding is a gain.", "known_errors": "This method missed our own marks against measurements. In r²SCAN+rVV10, dimers' binding on metals had a median error of 47% (0.09 eV; always guessing the measured median gives 34%), too strong in 6 of 14, with the right sign in 10 of 11 changes over 0.1 eV. Lone atoms' binding, nearly all on metals, had a median error of 26% (0.53 eV; always guessing the measured median gives 15%), too strong in 21 of 26, with the right sign in 48 of 62 changes over 0.1 eV. Whether the flat cluster of six is the lower gave the observed wetting in 50 of 59 pairs, and wrongly said 'wets' in 9 and 'does not wet' in 0, while guessing that metals alone are wetted gets 50. No nitride, silica or passivated face was among these. A search of twice the effort from another seed, on 25 random pairs of this sort, ended over 0.1 eV lower for 8 of 129 structures and as much higher for 1 (by at most 1.2 eV, or 11% of that one's binding against free atoms). It found 6 forms that the first hadn't, and missed 3. With a denser mesh (and a metal one layer thicker) or a wider sheet, the binding per atom of 12 clusters of four against free atoms moved by at most 0.09 eV (2%). Heaped less flat moved by at most 0.11 eV (10% of its mean size), but for one case whose new search missed the lowest heap, by 2.0 eV.", "doubts": ["Some of these results are doubtful; see the notes after them."], "energies_eV": {"heaped less flat, for the whole cluster (positive if flat is lower)": {"r²SCAN+rVV10": -0.86, "PBEsol": -0.97, "rev-vdW-DF2": -0.83}, "binding per atom, against lone adatoms": {"r²SCAN+rVV10": 2.3, "PBEsol": 2.56, "rev-vdW-DF2": 2.52}, "binding of the last atom, against a lone adatom": {"r²SCAN+rVV10": 2.81, "PBEsol": 3.02, "rev-vdW-DF2": 2.99}, "energy per atom over the bulk metal": {"r²SCAN+rVV10": 2.41, "PBEsol": 2.41, "rev-vdW-DF2": 2.32}, "binding per atom, against free atoms": {"r²SCAN+rVV10": 3.58, "PBEsol": 4.71, "rev-vdW-DF2": 4.44}, "binding against two clusters, of 3 and 2 atoms": {"r²SCAN+rVV10": 3.21, "PBEsol": 3.21, "rev-vdW-DF2": 2.98}}, "agreement_on_the_sign": {"heaped less flat, for the whole cluster (positive if flat is lower)": "all 3 methods agree", "binding per atom, against lone adatoms": "all 3 methods agree"}, "reacted_over_the_lowest_intact_in_r²SCAN+rVV10_eV": 0.04, "structures_in_r²SCAN+rVV10": {"surface_cell_ang": [[11.97, 0.0], [-4.98, 11.11]], "flat": {"shape": "planar", "raised_atoms": 0, "distances_between_neighbours_ang": [2.15, 2.18, 2.38, 2.59, 2.63, 2.74, 2.97], "each_atom's_nearest_in_the_slab_ang": ["O 2.05", "O 2.19", "O 2.09", "O 2.11", "O 2.12"], "heights_over_the_clean_slab's_highest_atom_but_H_ang": [1.34, 1.47, 0.87, 1.29, 1.45], "largest_move_of_a_slab_atom_but_H_ang": 0.71, "bader_charge_e": 0.91, "atoms'_Hirshfeld_moments_muB": [-1.1, 0.8, 0.0, -0.6, 0.9], "moment_of_the_cell_muB": 0.0, "highest_filled_and_lowest_empty_level_on_the_mesh_from_the_vacuum_eV": [-4.23, -3.44], "binding_within_the_cluster_lifted_off_and_frozen_eV": 8.84, "binding_of_that_frozen_cluster_to_the_slab_eV": 8.19, "distance_to_its_periodic_image_ang": 7.8, "atoms_from_its_middle_ang": ["Mo -0.71 -1.88 0.06", "Mo -2.49 -0.67 0.19", "Mo -0.39 0.80 -0.41", "Mo 1.73 -0.21 0.01", "Mo 1.86 1.96 0.16"], "nearest_slab_atoms_ang": ["O -0.91 -3.45 -1.25", "O -0.62 1.24 -2.45", "O 2.58 -1.07 -1.73", "O 2.58 2.97 -1.56", "O -3.76 -0.86 -1.58", "Zr 0.55 -0.62 -2.70", "O -0.48 3.66 -1.21", "Zr -2.66 0.72 -2.49", "Zr -2.63 -2.71 -2.21", "Zr 3.72 0.96 -2.08", "O -1.48 -1.19 -2.88", "Zr 0.70 2.90 -2.68"]}, "heaped": {"shape": "three-dimensional", "raised_atoms": 1, "distances_between_neighbours_ang": [2.25, 2.31, 2.34, 2.35, 2.58, 2.63, 2.82, 2.9, 3.09], "each_atom's_nearest_in_the_slab_ang": ["O 2.19, O 2.20", "Zr 4.17", "O 2.20", "O 2.09", "O 2.20, O 2.30"], "heights_over_the_clean_slab's_highest_atom_but_H_ang": [0.79, 2.76, 1.35, 1.37, 0.83], "largest_move_of_a_slab_atom_but_H_ang": 0.39, "bader_charge_e": 0.98, "atoms'_Hirshfeld_moments_muB": [-0.7, 0.3, -0.3, 0.7, 0.1], "moment_of_the_cell_muB": 0.0, "highest_filled_and_lowest_empty_level_on_the_mesh_from_the_vacuum_eV": [-3.96, -3.22], "binding_within_the_cluster_lifted_off_and_frozen_eV": 9.95, "binding_of_that_frozen_cluster_to_the_slab_eV": 7.95, "distance_to_its_periodic_image_ang": 9.1, "atoms_from_its_middle_ang": ["Mo -0.88 1.16 -0.63", "Mo -0.53 -0.47 1.34", "Mo 1.28 -0.70 -0.07", "Mo 1.24 1.65 -0.05", "Mo -1.12 -1.65 -0.59"], "nearest_slab_atoms_ang": ["O 2.02 2.77 -1.64", "O -1.21 1.00 -2.79", "O -1.14 3.23 -1.32", "O -1.60 -3.66 -1.32", "O 2.13 -1.43 -1.96", "O -2.01 -1.48 -2.70", "Zr 0.07 -0.84 -2.77", "Zr 0.17 2.62 -2.91", "Zr 3.18 0.68 -2.24", "Zr -3.21 0.31 -2.57", "Zr -3.30 -3.08 -2.38"]}, "reacted": {"shape": "three-dimensional", "distances_between_neighbours_ang": [2.24, 2.3, 2.38, 2.42, 2.57, 2.61, 2.93, 2.95, 2.99], "each_atom's_nearest_in_the_slab_ang": ["O 2.03", "O 2.22", "O 2.24, O 2.28", "O 2.05, O 2.12", "Zr 4.15"], "heights_over_the_clean_slab's_highest_atom_but_H_ang": [1.27, 1.53, 0.8, 0.78, 2.8], "slab_bonds_parted": {"O–Zr": 1}, "largest_move_of_a_slab_atom_but_H_ang": 1.26, "bader_charge_e": 1.08, "atoms'_Hirshfeld_moments_muB": [0.0, 0.0, 0.0, 0.0, 0.0], "moment_of_the_cell_muB": 0.0, "highest_filled_and_lowest_empty_level_on_the_mesh_from_the_vacuum_eV": [-3.8, -2.97], "distance_to_its_periodic_image_ang": 8.2, "atoms_from_its_middle_ang": ["Mo -1.14 1.68 -0.17", "Mo -1.29 -0.68 0.09", "Mo 0.97 1.08 -0.64", "Mo 0.88 -1.85 -0.66", "Mo 0.58 -0.23 1.37"], "nearest_slab_atoms_ang": ["O -1.81 3.28 -1.23", "O 0.94 -3.79 -1.31", "O 0.44 -1.64 -2.72", "O -2.10 -1.50 -1.81", "O 1.39 3.14 -1.39", "O 1.29 0.88 -2.89", "Zr -0.72 0.11 -2.56", "Zr -0.91 -3.27 -2.32", "Zr 2.48 -0.93 -2.84", "Zr 2.56 2.54 -2.99"]}}, "lone_adatom": {"binding_against_the_free_atom_eV": {"r²SCAN+rVV10": 1.28, "PBEsol": 2.15, "rev-vdW-DF2": 1.92}, "in_r²SCAN+rVV10": {"each_atom's_nearest_in_the_slab_ang": ["O 2.02, O 2.07"], "heights_over_the_clean_slab's_highest_atom_but_H_ang": [0.42], "largest_move_of_a_slab_atom_but_H_ang": 0.52, "bader_charge_e": 0.52, "atoms'_Hirshfeld_moments_muB": [1.8], "moment_of_the_cell_muB": 2.0, "highest_filled_and_lowest_empty_level_on_the_mesh_from_the_vacuum_eV": [-4.02, -2.95]}}, "free_atom's_unpaired_electrons": {"r²SCAN+rVV10": 6.0, "PBEsol": 6.0, "rev-vdW-DF2": 6.0, "HSE06+D3(BJ)": 6.0}, "bulk_metal_cohesive_energy_eV": {"r²SCAN+rVV10": 5.99, "PBEsol": 7.12, "rev-vdW-DF2": 6.76}, "clean_slab_in_r²SCAN+rVV10": {"band_edges_from_the_vacuum_on_a_2x2_mesh_through_Gamma_eV": [-6.85, -2.73]}, "other_runs": "Those of the lone adatom, the clean slab and the other references are in this pair's record of two atoms, and each smaller cluster's in its own.", "notes_on_the_results": {"doubts": ["With 1 Mo a reacted structure lies lower in r²SCAN+rVV10, so the intact ones that the energies use are only metastable.", "The program questioned the state or energy of the flat cluster of 4 in HSE06+D3(BJ) (dispersion_reference_change, unconfirmed_nonmagnetic_state)."]}, "run_times": ["relaxations with a learned potential, and not DFT, 5 runs (113 atoms): 2 to 29 s each on one shared H100.", "search for a cluster's structures on the learned potential PET-MAD-S v1.6.0 (113 atoms): 888 s on 8 vCPUs (Intel Xeon).", "search for a cluster's structures on the learned potential PET-OMat-S v1.0.0 (113 atoms): 950 s on 8 vCPUs (AMD EPYC).", "r²SCAN+rVV10 points of a first look at a cluster, in the DFT code, 13 runs (113 atoms): 387 to 1,523 s each on 8 vCPUs (AMD EPYC, AMD EPYC 9755, Intel Xeon).", "r²SCAN+rVV10 points of a first look at a cluster (first steps chosen on PET-OMat-S v1.0.0, corrected to them), in the DFT code, 6 runs (113 atoms): 695 to 1,849 s each on 8 vCPUs (AMD EPYC 9755, Intel Xeon).", "r²SCAN+rVV10 points of a first look at a cluster (first steps chosen on PET-MAD-S v1.6.0, corrected to them), in the DFT code, 6 runs (113 atoms): 535 to 1,506 s each on 8 vCPUs (AMD EPYC 9755).", "r²SCAN+rVV10 points that relax a cluster, in the DFT code, 5 runs (113 atoms): 464 to 700 s each on 8 vCPUs (AMD EPYC, AMD EPYC 9755).", "r²SCAN+rVV10 points that relax a cluster (first steps chosen on PET-OMat-S v1.0.0, corrected to them), in the DFT code (113 atoms): 1,026 s on 8 vCPUs (AMD EPYC).", "r²SCAN+rVV10 points that relax a cluster (first steps chosen on PET-MAD-S v1.6.0, corrected to them), in the DFT code (113 atoms): 124 s on 8 vCPUs (AMD EPYC 9755).", "r²SCAN+rVV10 points that relax a cluster, with the search for lower states, in the DFT code, 2 runs (113 atoms): 1,552 to 2,551 s each on 16 vCPUs (Intel Xeon).", "r²SCAN+rVV10 points that relax a cluster, with the search for lower states (first steps chosen on PET-MAD-S v1.6.0, corrected to them), in the DFT code (113 atoms): 1,679 s on 16 vCPUs (Intel Xeon).", "PBEsol points that relax a cluster, with the search for lower states, in the DFT code, 2 runs (113 atoms): 763 to 1,100 s each on 16 vCPUs (AMD EPYC).", "rev-vdW-DF2 points that relax a cluster, with the search for lower states, in the DFT code, 2 runs (113 atoms): 617 to 3,853 s each on 16 vCPUs (AMD EPYC, Intel Xeon).", "r²SCAN+rVV10 single points of a cluster lifted off its slab, with the search for lower states, in the DFT code, 2 runs (5 atoms): 1,205 to 1,498 s each on 8 vCPUs (Intel Xeon)."]}